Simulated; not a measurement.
{"series": "Diffusion of H along the Σ17 (410)[001] symmetric tilt boundary of metals", "what_changes": "the host", "about": "These values are gathered from the members' own records, and the series may have further members that aren't given here. A pair of members is compared in the methods that have both. The methods disagree on it if two put it in opposite orders, each by more than any stated margin, and it's otherwise too close to tell if one is within that margin. Signs are counted likewise. A percentage is null where the mean size is within the margin. Agreement between methods doesn't show that they're right.", "quantities": [{"quantity": "activation energy in the easiest direction, in eV", "methods_and_checks": ["r²SCAN forms and saddles in the DFT code, from a learned potential's search, with the other methods as single points on those structures, scaled to their own lattices. They're at 0 K, with one defect in a small periodic cell. Each activation energy counts from the lowest state in its own cell, so a boundary that binds the mover can have a higher one than the crystal and still carry more. H, B, C, N and O were made to travel only as interstitials. This sort missed its lab check, of activation energies in metals. Differences between guests in one metal were off by 0.41 eV, or 148% of their measured size. Differences between metals' self-diffusion were off by 0.50 eV, or 54% of their measured size. Most guests' measurements are of the triple product, which includes segregation, and were compared with the route's top over the guest in the perfect crystal. The median of three of our higher-energy boundaries stood for a polycrystal. Each was taken in its easiest direction, though a real polycrystal needs the harder ones too."], "members": [{"member": "Cu (fcc)", "r²SCAN": 0.16, "PBEsol": 0.2, "RPBE": 0.15}, {"member": "Ag (fcc)", "r²SCAN": 0.12, "PBEsol": 0.12, "RPBE": 0.12}], "agreement": {"margin": 0.05, "all methods": {"on_each_member's_sign": {"agree": 2, "disagree": 0}, "on_each_pair's_order": {"agree": 0, "disagree": 0, "too_close_to_tell": 1}}, "PBEsol against r²SCAN": {"on_each_member's_sign": {"agree": 2, "disagree": 0}, "on_each_pair's_order": {"agree": 0, "disagree": 0, "too_close_to_tell": 1}, "mean_difference": 0.02, "mean_absolute_difference_as_percent_of_the_mean_size": 14.3, "mean_absolute_difference_in_changes_between_members_as_percent_of_their_mean_size": null}, "RPBE against r²SCAN": {"on_each_member's_sign": {"agree": 2, "disagree": 0}, "on_each_pair's_order": {"agree": 0, "disagree": 0, "too_close_to_tell": 1}, "mean_difference": -0.005, "mean_absolute_difference_as_percent_of_the_mean_size": 3.6, "mean_absolute_difference_in_changes_between_members_as_percent_of_their_mean_size": null}}}, {"quantity": "segregation energy of the lowest state, in eV (negative where it's bound)", "methods_and_checks": ["r²SCAN forms and saddles in the DFT code, from a learned potential's search, with the other methods as single points on those structures, scaled to their own lattices. They're at 0 K, with one defect in a small periodic cell. Each activation energy counts from the lowest state in its own cell, so a boundary that binds the mover can have a higher one than the crystal and still carry more. H, B, C, N and O were made to travel only as interstitials. This sort missed its lab check, of activation energies in metals. Differences between guests in one metal were off by 0.41 eV, or 148% of their measured size. Differences between metals' self-diffusion were off by 0.50 eV, or 54% of their measured size. Most guests' measurements are of the triple product, which includes segregation, and were compared with the route's top over the guest in the perfect crystal. The median of three of our higher-energy boundaries stood for a polycrystal. Each was taken in its easiest direction, though a real polycrystal needs the harder ones too."], "members": [{"member": "Cu (fcc)", "r²SCAN": -0.27, "PBEsol": -0.26, "RPBE": -0.22}, {"member": "Ag (fcc)", "r²SCAN": -0.27, "PBEsol": -0.24, "RPBE": -0.23}], "agreement": {"margin": 0.05, "all methods": {"on_each_member's_sign": {"agree": 2, "disagree": 0}, "on_each_pair's_order": {"agree": 0, "disagree": 0, "too_close_to_tell": 1}}, "PBEsol against r²SCAN": {"on_each_member's_sign": {"agree": 2, "disagree": 0}, "on_each_pair's_order": {"agree": 0, "disagree": 0, "too_close_to_tell": 1}, "mean_difference": 0.02, "mean_absolute_difference_as_percent_of_the_mean_size": 7.4, "mean_absolute_difference_in_changes_between_members_as_percent_of_their_mean_size": null}, "RPBE against r²SCAN": {"on_each_member's_sign": {"agree": 2, "disagree": 0}, "on_each_pair's_order": {"agree": 0, "disagree": 0, "too_close_to_tell": 1}, "mean_difference": 0.045, "mean_absolute_difference_as_percent_of_the_mean_size": 16.7, "mean_absolute_difference_in_changes_between_members_as_percent_of_their_mean_size": null}}}, {"quantity": "activation energy in the easiest direction less the perfect crystal's, in eV", "methods_and_checks": ["r²SCAN forms and saddles in the DFT code, from a learned potential's search, with the other methods as single points on those structures, scaled to their own lattices. They're at 0 K, with one defect in a small periodic cell. Each activation energy counts from the lowest state in its own cell, so a boundary that binds the mover can have a higher one than the crystal and still carry more. H, B, C, N and O were made to travel only as interstitials. This sort missed its lab check, of activation energies in metals. Differences between guests in one metal were off by 0.41 eV, or 148% of their measured size. Differences between metals' self-diffusion were off by 0.50 eV, or 54% of their measured size. Most guests' measurements are of the triple product, which includes segregation, and were compared with the route's top over the guest in the perfect crystal. The median of three of our higher-energy boundaries stood for a polycrystal. Each was taken in its easiest direction, though a real polycrystal needs the harder ones too."], "members": [{"member": "Cu (fcc)", "r²SCAN": -0.2, "PBEsol": -0.21, "RPBE": -0.16}, {"member": "Ag (fcc)", "r²SCAN": -0.06, "PBEsol": -0.13, "RPBE": -0.02}], "agreement": {"margin": 0.05, "all methods": {"on_each_member's_sign": {"agree": 1, "disagree": 0, "too_close_to_tell": 1}, "on_each_pair's_order": {"agree": 1, "disagree": 0}}, "PBEsol against r²SCAN": {"on_each_member's_sign": {"agree": 2, "disagree": 0}, "on_each_pair's_order": {"agree": 1, "disagree": 0}, "mean_difference": -0.04, "mean_absolute_difference_as_percent_of_the_mean_size": 30.8, "mean_absolute_difference_in_changes_between_members_as_percent_of_their_mean_size": 42.9}, "RPBE against r²SCAN": {"on_each_member's_sign": {"agree": 1, "disagree": 0, "too_close_to_tell": 1}, "on_each_pair's_order": {"agree": 1, "disagree": 0}, "mean_difference": 0.04, "mean_absolute_difference_as_percent_of_the_mean_size": 30.8, "mean_absolute_difference_in_changes_between_members_as_percent_of_their_mean_size": 0.0}}}, {"quantity": "activation energy of that mover's dilute flux in the easiest direction less the perfect crystal's, in eV (with the segregation energy counted)", "methods_and_checks": ["r²SCAN forms and saddles in the DFT code, from a learned potential's search, with the other methods as single points on those structures, scaled to their own lattices. They're at 0 K, with one defect in a small periodic cell. Each activation energy counts from the lowest state in its own cell, so a boundary that binds the mover can have a higher one than the crystal and still carry more. H, B, C, N and O were made to travel only as interstitials. This sort missed its lab check, of activation energies in metals. Differences between guests in one metal were off by 0.41 eV, or 148% of their measured size. Differences between metals' self-diffusion were off by 0.50 eV, or 54% of their measured size. Most guests' measurements are of the triple product, which includes segregation, and were compared with the route's top over the guest in the perfect crystal. The median of three of our higher-energy boundaries stood for a polycrystal. Each was taken in its easiest direction, though a real polycrystal needs the harder ones too."], "members": [{"member": "Cu (fcc)", "r²SCAN": -0.47, "PBEsol": -0.47, "RPBE": -0.38}, {"member": "Ag (fcc)", "r²SCAN": -0.33, "PBEsol": -0.37, "RPBE": -0.25}], "agreement": {"margin": 0.05, "all methods": {"on_each_member's_sign": {"agree": 2, "disagree": 0}, "on_each_pair's_order": {"agree": 1, "disagree": 0}}, "PBEsol against r²SCAN": {"on_each_member's_sign": {"agree": 2, "disagree": 0}, "on_each_pair's_order": {"agree": 1, "disagree": 0}, "mean_difference": -0.02, "mean_absolute_difference_as_percent_of_the_mean_size": 5.0, "mean_absolute_difference_in_changes_between_members_as_percent_of_their_mean_size": 28.6}, "RPBE against r²SCAN": {"on_each_member's_sign": {"agree": 2, "disagree": 0}, "on_each_pair's_order": {"agree": 1, "disagree": 0}, "mean_difference": 0.085, "mean_absolute_difference_as_percent_of_the_mean_size": 21.2, "mean_absolute_difference_in_changes_between_members_as_percent_of_their_mean_size": 7.1}}}]}